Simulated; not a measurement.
{"formula": "Ba3Rh2Al3", "space_group": "Pnma", "property": "orbital make-up of the electronic states", "method": {"name": "r²SCAN, with Löwdin's projections of the states", "program": "our DFT code", "known_error": "In our tests on 61 crystals, our DFT code and VASP agreed within 0.05 eV on a centre and 1 point on a share nine times in ten, but another choice of orbitals often changes a share by 10 to 60% of itself, and typically moves a centre by 0.1 eV, or by 0.3 for an early metal's d and 0.7 for a metal's p."}, "notes": ["Our DFT code projects the states on free atoms' orbitals, made orthogonal by Löwdin's method, and our own script averages over energy, so counts and shares are approximate.", "A shell's centre is the mean energy of the middle 80% of its filled states, over all its element's atoms, and its marks are the means around their 10% and 90% points. Its count includes its share of the bonds, so a formally empty shell has one too.", "Energies are from the Fermi level, and states are counted down to −12 eV, or −17 for Ba 5p and Al 3p. A shell may have gaps between its marks, so its centre is a mean and needn't be a level. Weight in a distant band can pull a mark far out, and the centre too.", "Densities of states are of both spins, and are converged to about 5%, except beside narrow peaks and in dips. Those at the Fermi level are averaged over about 0.1 eV, so beside a steep edge they take in its tail.", "The rest of the states lies in shells that aren't named, such as most elements' outer s, or in no orbital, as between the atoms. Most metals' empty p shells aren't projected on, so their neighbours' counts and shares take in part of that weight.", "The empty d shell of Ba is projected on for the shares, and not for the counts.", "The d shell of Ba is wide enough to take in part of the neighbours' states, so its weight at the Fermi level can be too high.", "These states are calculated without spin–orbit coupling, which would split Ba 5p."], "caution": "The crystal's structure or ground state is in some doubt; see the notes after the results.", "values": {"filled_shells": {"Ba 5p": {"electrons_per_atom": 5.9, "centre_eV": -13.92, "lower_mark_eV": -14.5, "upper_mark_eV": -13.3}, "Rh 4d": {"electrons_per_atom": 8.7, "centre_eV": -2.33, "lower_mark_eV": -3.4, "upper_mark_eV": -1.4}, "Al 3p": {"electrons_per_atom": 2.4, "centre_eV": -2.01, "lower_mark_eV": -6.2, "upper_mark_eV": -0.3}}, "states_at_the_fermi_level_per_eV_per_atom": 0.5, "mean_states_per_eV_per_atom_in_ranges_from_the_fermi_level": {"−1.5 to 0 eV": 0.56, "−0.3 to 0 eV": 0.46, "0 to 0.3 eV": 0.66, "0 to 1.5 eV": 0.71}, "shares_at_the_fermi_level_percent": {"Ba 5d": 40, "Al 3p": 33, "Rh 4d": 15, "the rest": 11}, "states_at_the_fermi_level_per_eV_per_atom_of_its_element": {"Ba 5d": 0.54, "Rh 4d": 0.31, "Al 3p": 0.45}}, "structure": {"cell": {"a": 8.509, "b": 15.504, "c": 6.457}, "sites": [["Ba", "4c", 0.2112, 0.25, 0.0195], ["Ba", "8d", 0.0431, 0.1093, 0.5783], ["Rh", "8d", 0.1404, 0.591, 0.8532], ["Al", "4c", 0.3483, 0.25, 0.4835], ["Al", "8d", 0.1394, 0.0342, 0.094]], "relaxed_in": "r²SCAN", "starting_structure": "a guess, made by putting other elements into a known structure and scaling its cell"}, "ground_state": {"method": "r²SCAN", "program": "our DFT code", "energy_above_hull_meV_per_atom": 241, "magnetic_order": "none"}, "notes_on_the_results": {"notes": ["Within 1.5 eV of the Fermi level the density of states, per eV and atom and averaged over about 0.1 eV, is highest (0.79) at −0.55 eV. Within 1.5 eV of the Fermi level it is lowest (0.40) at −1.15 eV.", "The remaining notes are on the crystal's structure and ground state.", "The crystal's relaxation moved far from the starting structure."]}, "run_times": {"this_property": ["Our DFT code, r²SCAN single point with density of states, 2 runs (32 atoms, 72 k-points, 400-point k-mesh for the density of states): 4.3 to 5.9 min each on 16 vCPUs (Intel Xeon).", "Of these, the runs added for the analysis of the shells (methods run: r²SCAN) used 94 vCPU-minutes.", "Of these, the runs added for the analysis of the Fermi level (methods run: r²SCAN) used 69 vCPU-minutes.", "A calculation may also rest on runs that weren't added for it."]}}